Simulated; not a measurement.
{"material": "C2/m CuAl(001) on I4/mmm Sr₂ZnN₂(001)", "family": "metals on semiconductors and insulators", "design": {"substrate": "Sr2ZnN2", "film": "CuAl", "fit": 1}, "method": "One abrupt interface between two stoichiometric slabs in vacuum, at 0 K, with the film strained to the substrate. Indices are on the axes of each space group's standard setting. Each crystal was relaxed beforehand in r²SCAN+rVV10 in VASP. The learned potential PET-MAD ranked its faces and endings, and with D3 chose the arrangement, and but for magnetic metals and some other magnets set the film's thinning and inner displacements and each slab's far face, which DFT holds as they are. r²SCAN+rVV10 in our DFT code (PAW, 480 eV, dipole correction) relaxed up to 6 Å on each side of the interface, and the same atoms of each slab alone, for up to three pairs of endings. The values are those of the pair with the highest work of separation less the cost of its two cuts, which is the potential's less what the bare slabs gain in DFT. Band edges are those of the unstrained bulk crystals in HSE06, plus any spin–orbit shift from r²SCAN in VASP, lined up by the atoms' potentials in each slab's middle, and followed to the interface along any field there.", "check_against_measurements": {"summary": "The barriers were compared with published measurements on 249 pairs, whatever face was measured and with a pair's two barriers related by its measured gap, and were 0.45 eV off for electrons and 0.53 for holes (root mean square), with the largest misses on wide gaps. Their differences between two substrates under one metal beat predicting none, though for electrons only narrowly without the gaps of over 5 eV, but those between two metals on one substrate didn't: they were 0.44 eV off against 0.38, though 70% of those measured at 0.2 eV or more had the right sign. The works were compared with those of 62 pairs, mostly from liquid drops on ceramics or glass and then raised by 28% (the median by which the solid metals' calculated surface energies exceed their liquids' measured surface tensions), and were 0.76 J/m² too high on average, most of all on nitrides, SiC and diamond, and their differences were worse than predicting none (1.04 against 0.54 J/m²). The dipole is unchecked. Where two metals' barriers were calculated to differ by 0.65 eV or more, the measured difference was typically a third of that, so a ranking of metals is the calculation's, and may not hold in real contacts. The 25 electron barriers that were calculated at 0.6 eV or less, with 1.5 eV or more for holes, were 0.5 eV too low on average. About a fifth of the library was added after this comparison: most of its magnets, ordered alloys and semimetals, every crystal of over 24 atoms, and those with Pr, Nd or a noble gas. Eleven electron barriers with those metals, seven of them Cr's, were then 0.77 eV off, or 0.43 without Cr on BN, which was 2.2 eV too low. Three more were stopped unfinished.", "properties": {"electron barrier": {"bar": "missed, with an error in a change of substrate of 0.63 eV, against a bar of 0.40 and 1.31 for predicting no change", "least_change_taken_as_resolved": "0.65 eV"}, "hole barrier": {"bar": "missed, with an error in a change of substrate of 0.80 eV, against a bar of 0.40 and 1.71 for predicting no change", "least_change_taken_as_resolved": "0.8 eV"}}, "failed": {"a barrier's change between two metals on one substrate": "an error of 0.44 eV, against a bar of 0.40 and 0.38 for predicting no change", "work of separation": "an error in a change of 1.04 J/m², against a bar of 0.45 and 0.54 for predicting no change"}}, "known_limit": "Against measurements of liquid metals on crystals with a gap, this method's works of separation did worse than predicting no change. They are those of ideal, clean faces, and can be many times the measured ones, above all on diamond, SiC and nitrides. Our DFT code often warns that a k-mesh, which is shifted off Γ, lacks the crystal's symmetry. For 107 bulk crystals with that warning, the HSE06 gaps were within 0.1 eV of VASP's. Its effect on the slabs is untested.", "warnings": ["Nothing tests how far the two crystals would react in time, or whether this interface could be grown. Other faces, endings or oxygen contents can give very different values."], "caution": "Some of these results are doubtful; see the notes after them.", "substrate": {"formula": "Sr2ZnN2", "space_group": "I4/mmm", "lattice_lengths_A": [3.841, 3.841, 12.784], "face": "(001)", "cells_in_the_ending": 1, "outer_planes_before_relaxing": "SrN, Zn at 2.0 Å", "on_the_relaxed_bare_face": "each element's outermost atom lies at a depth of 0.0 Å for Sr, 0.2 Å for N and 2.1 Å for Zn", "hse06_gap_eV": 1.62, "r2scan_rvv10_gap_without_spin_orbit_coupling_eV": 1.08, "spin_orbit_coupling_included": true, "bare_ionisation_energy_eV": 2.22, "bare_electron_affinity_eV": 0.6}, "film": {"formula": "CuAl", "space_group": "C2/m", "lattice_lengths_A": [11.932, 4.062, 6.834], "face": "(001)", "cells_in_the_ending": 1, "outer_planes_before_relaxing": "Cu₂, Al₂ at 1.4 Å, Al at 1.7 Å, Cu₂ at 3.0 Å", "on_the_relaxed_bare_face": "each element's outermost atom lies at a depth of 0.0 Å for Cu and 1.1 Å for Al", "note": "The lattice lengths are the unstrained crystal's, and the bare levels the strained film's.", "bare_work_function_eV": 4.49}, "fit": "3 cells of CuAl(001) on 5 of Sr₂ZnN₂(001), with [1-30] along [2-10], in 73.8 Å² and 190 atoms; the film is strained by +1.8% and −0.3% in the plane and −0.6% along its normal", "values": {"electron_barrier_eV": 0.8, "hole_barrier_eV": 0.82, "work_of_separation_J_per_m2": 1.52, "shortest_distance_across_A": 1.83, "interface_dipole_eV": 3.08}, "standard_errors": {"work_of_separation_J_per_m2": 0.03, "electron_barrier_eV": 0.25, "hole_barrier_eV": 0.25, "interface_dipole_eV": 0.02, "shortest_distance_across_A": 0.03}, "definitions": {"electron_barrier_eV": "The substrate's conduction edge less the Fermi level.", "hole_barrier_eV": "The Fermi level less the substrate's valence edge.", "work_of_separation_J_per_m2": "The energy to part the interface into two relaxed slabs, with the film still strained.", "shortest_distance_across_A": "The shortest distance between an atom of the substrate and one of the film.", "interface_dipole_eV": "How far joining raises the film's levels against the substrate's, from where a common vacuum level puts them.", "standard_errors": "Rough allowances for tied endings, a field in a slab, charge in r²SCAN's bands or a semimetal's gap on the k-mesh. They aren't statistical, and leave out the method's own error."}, "search": ["the learned potential PET-MAD, with D3's dispersion, relaxed 48 placings of 3 pairs of endings, and has a work of separation of 1.64 J/m² for this one", "Sr₂ZnN₂ ends, before relaxing and in one cell of its face, in SrN, Zn at 2.0 Å", "CuAl ends, before relaxing and in one cell of its face, in Cu₂, Al₂ at 1.4 Å, Al at 1.7 Å, Cu₂ at 3.0 Å"], "other_endings": ["in the same DFT with CuAl ending in CuAl₂, Cu₂ at 1.3 Å, Al₂ at 2.7 Å, which ranks 0.07 J/m² behind: electron barrier 0.30 eV, hole barrier 1.32 eV, dipole +3.12 eV and work of separation 1.46 J/m², with a bare work function of 4.02 eV for CuAl and Al–N nearest across (its joined cell's furthest atom, of Al, moved 0.90 Å; less sure, for a field in a slab and states deep in a bare slab's gap)", "in the same DFT with CuAl ending in Cu₂, CuAl₂ at 1.3 Å, Cu₂ at 2.7 Å, which ranks 0.33 J/m² behind: electron barrier 0.83 eV, hole barrier 0.79 eV, dipole +3.39 eV and work of separation 1.32 J/m², with a bare work function of 4.82 eV for CuAl and Cu–N nearest across (its joined cell's furthest atom, of Cu, moved 0.55 Å; less sure, for a field in a slab and states deep in a bare slab's gap)", "another pair of endings ties with the first, in this ranking or in the potential's alone, so its values could have come first"], "bonding": "shortest distance across 1.83 Å (Cu–N, the film's atom first); contacts within 1.17 times their covalent radii and 0.7 Å of both atoms' shortest: Cu–N 5.4 per nm² at 1.83–1.99 Å, Cu–Sr 4.1 per nm² at 2.86–3.40 Å, Al–Sr 5.4 per nm² at 3.38–3.62 Å", "structure": {"cell_A": [[3.841, 7.682, 0.0], [-7.682, 3.841, 0.0], [0.0, 0.0, 53.76]], "symbols": "Sr N Zn N Sr Sr N Zn N Sr Sr N Zn N Sr Sr N Zn N Sr Sr N Zn N Sr Sr N Zn N Sr Sr N Zn N Sr Sr N Zn N Sr Sr N Zn N Sr Sr N Zn N Sr Sr N Zn N Sr Sr N Zn N Sr Sr N Zn N Sr Sr N Zn N Sr Sr N Zn N Sr Sr N Zn N Sr Sr N Zn N Sr Sr N Zn N Sr Sr N Zn N Sr Sr N Zn N Sr Al Cu Al Cu Cu Al Al Al Cu Cu Al Cu Al Cu Cu Al Al Al Cu Cu Al Cu Al Cu Cu Al Al Al Cu Cu Al Cu Al Cu Cu Al Al Al Cu Cu Al Cu Al Cu Cu Al Al Al Cu Cu Al Cu Al Cu Cu Al Al Al Cu Cu Al Cu Al Cu Cu Al Al Al Cu Cu Al Cu Al Cu Cu Al Al Al Cu Cu Al Cu Al Cu Cu Al Al Al Cu Cu", "substrate_atoms": 100, "positions_from_the_learned_potential_A": [[0.01, 7.68, 6.6], [-1.92, 5.76, 6.89], [-1.92, 5.76, 8.71], [-1.92, 5.76, 10.53], [-0.0, 7.68, 10.71], [-1.92, 5.76, 13.06], [-0.0, 7.68, 13.25], [-0.0, 7.68, 15.08], [-0.0, 7.68, 16.9], [-1.92, 5.76, 17.1], [-0.0, 7.68, 19.45], [-1.92, 5.76, 19.64], [-1.92, 5.76, 21.47], [-1.92, 5.76, 23.3], [-0.0, 7.68, 23.49], [-1.91, 5.75, 25.81], [-0.01, 7.69, 26.16], [-3.87, 3.79, 27.67], [-3.86, 3.75, 29.45], [-1.98, 5.65, 29.68], [-3.84, 3.84, 6.6], [-1.92, 9.6, 6.89], [-1.92, 9.6, 8.71], [-1.92, 9.6, 10.53], [-3.85, 3.84, 10.71], [-1.92, 9.6, 13.06], [-3.84, 3.84, 13.25], [-3.84, 3.84, 15.08], [-3.84, 3.84, 16.9], [-1.92, 9.6, 17.1], [-3.84, 3.84, 19.45], [-1.92, 9.6, 19.64], [-1.92, 9.6, 21.47], [-1.92, 9.6, 23.3], [-3.84, 3.84, 23.49], [-1.93, 9.6, 25.82], [-3.84, 3.85, 25.88], [-3.85, 7.7, 27.75], [-3.77, 7.67, 29.53], [-1.88, 9.61, 29.89], [-3.84, 7.68, 6.6], [-5.76, 5.76, 6.89], [-5.76, 5.76, 8.71], [-5.76, 5.76, 10.53], [-3.85, 7.68, 10.71], [-5.76, 5.76, 13.06], [-3.84, 7.68, 13.25], [-3.84, 7.68, 15.08], [-3.84, 7.68, 16.9], [-5.76, 5.76, 17.1], [-3.84, 7.68, 19.45], [-5.76, 5.76, 19.64], [-5.76, 5.76, 21.47], [-5.76, 5.76, 23.3], [-3.84, 7.68, 23.49], [-5.76, 5.75, 25.81], [-3.85, 7.68, 25.96], [-0.04, 0.09, 27.94], [-0.07, 0.11, 29.77], [-5.6, 5.6, 29.98], [-7.68, 3.84, 6.6], [1.92, 5.76, 6.89], [1.92, 5.76, 8.71], [1.92, 5.76, 10.53], [3.84, 7.68, 10.71], [1.92, 5.76, 13.06], [3.84, 7.68, 13.25], [3.84, 7.68, 15.08], [3.84, 7.68, 16.9], [1.92, 5.76, 17.1], [3.84, 7.68, 19.45], [1.92, 5.76, 19.64], [1.92, 5.76, 21.47], [1.92, 5.76, 23.3], [3.84, 7.68, 23.49], [1.92, 5.77, 25.86], [-3.84, 11.52, 26.12], [0.12, 3.76, 27.96], [0.14, 3.77, 29.8], [1.9, 5.85, 30.1], [0.01, 3.84, 6.6], [-1.92, 1.92, 6.89], [-1.92, 1.92, 8.71], [-1.92, 1.92, 10.53], [-0.0, 3.84, 10.71], [-1.92, 1.92, 13.06], [-0.0, 3.84, 13.25], [-0.0, 3.84, 15.08], [-0.0, 3.84, 16.9], [-1.92, 1.92, 17.1], [-0.0, 3.84, 19.45], [-1.92, 1.92, 19.64], [-1.92, 1.92, 21.47], [-1.92, 1.92, 23.3], [-0.0, 3.84, 23.49], [-1.91, 1.92, 25.86], [0.0, 3.84, 26.14], [-0.02, 7.64, 27.98], [-0.1, 7.59, 29.83], [-2.08, 2.02, 30.13], [0.64, 5.27, 47.16], [-5.07, 7.64, 47.14], [-1.84, 2.31, 46.98], [0.48, 3.08, 46.02], [-1.64, 4.51, 45.96], [-4.96, 7.67, 44.67], [0.13, 5.1, 44.44], [-1.12, 2.55, 44.18], [1.95, 5.71, 42.99], [1.04, 3.27, 42.94], [-3.11, 4.02, 41.7], [-1.09, 2.56, 41.67], [-0.34, 4.94, 41.64], [1.91, 5.69, 40.4], [0.97, 3.26, 40.33], [-1.03, 2.56, 39.11], [-4.89, 7.7, 38.89], [0.21, 5.15, 38.66], [-1.8, 4.45, 37.44], [-2.74, 2.02, 37.36], [-0.46, 2.76, 36.11], [0.26, 5.16, 36.11], [-5.43, 7.52, 36.11], [-1.84, 4.46, 34.88], [-2.74, 2.01, 34.82], [0.29, 5.47, 33.6], [-0.99, 2.51, 33.24], [-5.16, 7.65, 33.26], [0.51, 3.57, 31.68], [-1.48, 4.69, 32.32], [-5.76, 5.27, 47.16], [-3.79, 3.8, 47.14], [-4.4, 9.99, 46.98], [-5.92, 3.08, 46.02], [-0.36, 0.67, 45.96], [-3.68, 3.83, 44.67], [-6.27, 5.1, 44.44], [-3.68, 10.23, 44.18], [-4.45, 5.71, 42.99], [-5.36, 3.27, 42.94], [2.01, 7.86, 41.7], [-3.65, 10.24, 41.67], [-6.75, 4.94, 41.64], [-4.49, 5.69, 40.4], [-5.43, 3.26, 40.33], [-3.59, 10.25, 39.11], [-3.61, 3.86, 38.89], [-6.19, 5.15, 38.66], [-0.52, 0.61, 37.44], [2.39, 5.86, 37.36], [-3.02, 10.44, 36.09], [-6.14, 5.12, 36.12], [-4.11, 3.69, 36.06], [-0.55, 0.59, 34.86], [2.39, 5.86, 34.82], [-6.22, 5.28, 33.56], [-3.7, 9.79, 32.98], [-3.52, 3.88, 33.17], [-5.6, 3.27, 32.47], [-0.07, 0.37, 31.72], [-0.64, 9.11, 47.16], [1.33, 7.64, 47.14], [-3.12, 6.15, 46.98], [-0.8, 6.92, 46.02], [-2.92, 8.35, 45.96], [1.44, 7.67, 44.67], [-1.15, 8.94, 44.44], [-2.4, 6.39, 44.18], [-3.17, 1.87, 42.99], [-0.24, 7.11, 42.94], [-4.39, 7.86, 41.7], [-2.37, 6.4, 41.67], [-1.62, 8.79, 41.64], [-3.21, 1.85, 40.4], [-0.31, 7.1, 40.33], [-2.31, 6.4, 39.11], [1.51, 7.7, 38.89], [-1.07, 8.99, 38.66], [-3.08, 8.29, 37.44], [-4.02, 5.86, 37.36], [-1.75, 6.62, 36.09], [-1.0, 8.99, 36.12], [1.01, 7.53, 36.03], [-3.17, 8.25, 34.91], [-4.07, 5.85, 34.78], [-0.94, 8.93, 33.56], [-2.49, 6.7, 33.06], [1.64, 7.76, 33.11], [-0.37, 7.28, 31.76], [-3.81, 7.8, 31.35]], "relaxed_positions_A": [[0.01, 7.68, 6.6], [-1.92, 5.76, 6.89], [-1.92, 5.76, 8.71], [-1.92, 5.76, 10.53], [-0.0, 7.68, 10.71], [-1.92, 5.76, 13.06], [0.0, 7.68, 13.25], [0.0, 7.68, 15.08], [0.0, 7.68, 16.9], [-1.92, 5.76, 17.1], [0.0, 7.68, 19.45], [-1.92, 5.76, 19.64], [-1.92, 5.76, 21.47], [-1.92, 5.76, 23.3], [0.0, 7.68, 23.49], [-1.92, 5.74, 25.82], [-0.0, 7.69, 26.14], [-3.87, 3.79, 27.68], [-3.87, 3.75, 29.46], [-1.97, 5.63, 29.72], [-3.84, 3.84, 6.6], [-1.92, 9.6, 6.89], [-1.92, 9.6, 8.71], [-1.92, 9.6, 10.53], [-3.85, 3.84, 10.71], [-1.92, 9.6, 13.06], [-3.84, 3.84, 13.25], [-3.84, 3.84, 15.08], [-3.84, 3.84, 16.9], [-1.92, 9.6, 17.1], [-3.84, 3.84, 19.45], [-1.92, 9.6, 19.64], [-1.92, 9.6, 21.47], [-1.92, 9.6, 23.3], [-3.84, 3.84, 23.49], [-1.93, 9.61, 25.82], [-3.84, 3.84, 25.88], [-3.86, 7.69, 27.76], [-3.76, 7.65, 29.55], [-1.89, 9.58, 29.85], [-3.84, 7.68, 6.6], [-5.76, 5.76, 6.89], [-5.76, 5.76, 8.71], [-5.76, 5.76, 10.53], [-3.85, 7.68, 10.71], [-5.76, 5.76, 13.06], [-3.84, 7.68, 13.25], [-3.84, 7.68, 15.08], [-3.84, 7.68, 16.9], [-5.76, 5.76, 17.1], [-3.84, 7.68, 19.45], [-5.76, 5.76, 19.64], [-5.76, 5.76, 21.47], [-5.76, 5.76, 23.3], [-3.84, 7.68, 23.49], [-5.76, 5.75, 25.82], [-3.85, 7.68, 25.96], [-0.04, 0.08, 27.9], [-0.09, 0.12, 29.72], [-5.63, 5.61, 29.97], [-7.68, 3.84, 6.6], [1.92, 5.76, 6.89], [1.92, 5.76, 8.71], [1.92, 5.76, 10.53], [3.84, 7.68, 10.71], [1.92, 5.76, 13.06], [3.84, 7.68, 13.25], [3.84, 7.68, 15.08], [3.84, 7.68, 16.9], [1.92, 5.76, 17.1], [3.84, 7.68, 19.45], [1.92, 5.76, 19.64], [1.92, 5.76, 21.47], [1.92, 5.76, 23.3], [3.84, 7.68, 23.49], [1.92, 5.77, 25.86], [-3.84, 11.51, 26.07], [0.12, 3.77, 27.92], [0.14, 3.79, 29.75], [1.91, 5.87, 30.06], [0.01, 3.84, 6.6], [-1.92, 1.92, 6.89], [-1.92, 1.92, 8.71], [-1.92, 1.92, 10.53], [-0.0, 3.84, 10.71], [-1.92, 1.92, 13.06], [0.0, 3.84, 13.25], [0.0, 3.84, 15.08], [0.0, 3.84, 16.9], [-1.92, 1.92, 17.1], [0.0, 3.84, 19.45], [-1.92, 1.92, 19.64], [-1.92, 1.92, 21.47], [-1.92, 1.92, 23.3], [0.0, 3.84, 23.49], [-1.92, 1.92, 25.86], [-0.0, 3.84, 26.1], [-0.02, 7.64, 27.96], [-0.09, 7.59, 29.81], [-2.07, 2.0, 30.13], [0.65, 5.3, 47.27], [-5.06, 7.66, 47.25], [-1.83, 2.34, 47.09], [0.49, 3.11, 46.13], [-1.63, 4.54, 46.07], [-4.95, 7.7, 44.78], [0.14, 5.13, 44.55], [-1.11, 2.58, 44.29], [1.96, 5.74, 43.1], [1.05, 3.3, 43.05], [-3.1, 4.05, 41.81], [-1.08, 2.59, 41.78], [-0.33, 4.97, 41.75], [1.92, 5.72, 40.51], [0.98, 3.29, 40.43], [-1.02, 2.59, 39.22], [-4.88, 7.72, 38.99], [0.22, 5.17, 38.77], [-1.79, 4.48, 37.55], [-2.72, 2.05, 37.47], [-0.48, 2.79, 36.19], [0.27, 5.19, 36.19], [-5.4, 7.56, 36.19], [-1.83, 4.48, 34.94], [-2.72, 2.03, 34.89], [0.31, 5.48, 33.59], [-0.93, 2.51, 33.27], [-5.2, 7.6, 33.3], [0.47, 3.68, 31.64], [-1.53, 4.7, 32.39], [-5.75, 5.3, 47.27], [-3.78, 3.82, 47.25], [-4.39, 10.02, 47.09], [-5.91, 3.11, 46.13], [-0.35, 0.7, 46.07], [-3.67, 3.86, 44.78], [-6.26, 5.13, 44.55], [-3.67, 10.26, 44.29], [-4.44, 5.74, 43.1], [-5.35, 3.3, 43.05], [2.02, 7.89, 41.81], [-3.64, 10.27, 41.78], [-6.74, 4.97, 41.75], [-4.48, 5.72, 40.51], [-5.42, 3.29, 40.43], [-3.58, 10.27, 39.22], [-3.6, 3.88, 38.99], [-6.18, 5.17, 38.77], [-0.51, 0.63, 37.55], [2.4, 5.89, 37.47], [-3.05, 10.45, 36.16], [-6.13, 5.15, 36.22], [-4.08, 3.72, 36.13], [-0.55, 0.62, 34.97], [2.39, 5.86, 34.85], [-6.18, 5.15, 33.61], [-3.69, 9.75, 32.99], [-3.55, 3.9, 33.23], [-5.58, 3.22, 32.39], [-0.06, 0.27, 31.67], [-0.63, 9.14, 47.27], [1.34, 7.66, 47.25], [-3.11, 6.18, 47.09], [-0.79, 6.95, 46.13], [-2.91, 8.38, 46.07], [1.45, 7.7, 44.78], [-1.14, 8.97, 44.55], [-2.39, 6.42, 44.29], [-3.16, 1.9, 43.1], [-0.23, 7.14, 43.05], [-4.38, 7.89, 41.81], [-2.36, 6.43, 41.78], [-1.61, 8.81, 41.75], [-3.2, 1.88, 40.51], [-0.3, 7.13, 40.43], [-2.3, 6.43, 39.22], [1.52, 7.72, 38.99], [-1.06, 9.01, 38.77], [-3.07, 8.32, 37.55], [-4.01, 5.89, 37.47], [-1.77, 6.63, 36.17], [-0.99, 9.01, 36.21], [1.05, 7.56, 36.11], [-3.14, 8.29, 34.97], [-4.07, 5.88, 34.87], [-0.9, 8.96, 33.58], [-2.51, 6.73, 33.1], [1.69, 7.78, 33.13], [-0.33, 7.28, 31.76], [-3.86, 7.79, 31.37]], "largest_force_eV_per_A": 0.025}, "notes_on_the_results": {"warnings": ["The slab of Sr₂ZnN₂ carries a field, by which its levels are put 0.16 eV lower at the interface than in its middle. The values are less sure for that.", "Alone, the slab of Sr₂ZnN₂ has states deep in its gap, as a face that isn't fully reconstructed does. Its bare levels, the dipole and the work may therefore be far from a real surface's, and so may the line-up where the crystals hardly bond.", "The joined cell has rearranged, moving an atom of Cu in CuAl by 1.5 Å, and another search could end elsewhere.", "The crystals have begun to react or mix, and the values include that. These atoms have lost at least half of their shortest bonds to their own crystal, and are bonded to the other: 1 Cu of CuAl (from Cu to N)."]}, "run_times": ["structure search with the learned potential PET-MAD and D3 (190 atoms): 407 s on 16 vCPUs (AMD EPYC).", "r²SCAN+rVV10 potentials and edges of a bulk crystal in our DFT code (5 atoms): 4 s on 16 vCPUs (AMD EPYC).", "HSE06 band edges of a bulk crystal in our DFT code (5 atoms): 6 s on 16 vCPUs (AMD EPYC).", "r²SCAN+rVV10 relaxation of a slab in our DFT code, 3 runs (190 atoms): 1,765 to 5,087 s each on 16 vCPUs (Intel Xeon).", "r²SCAN+rVV10 single point of a slab in our DFT code, 3 runs (190 atoms): 792 to 2,357 s each on 60 vCPUs (AMD EPYC, Intel Xeon).", "r²SCAN+rVV10 relaxation of a slab in our DFT code, 4 runs (90 to 100 atoms): 88 to 132 s each on 16 vCPUs (Intel Xeon).", "r²SCAN+rVV10 single point of a slab in our DFT code, 4 runs (90 to 100 atoms): 137 to 259 s each on 16 vCPUs (Intel Xeon)."]}